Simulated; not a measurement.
{"formula": "Sr3Si4P6", "space_group": "P2_1/m", "property": "effective masses", "method": {"name": "r²SCAN without spin–orbit coupling or phonons, as the bare bands' conductivity masses, averaged over each edge's carriers at 300 K", "program": "The DFT code and BoltzTraP2 26.3.1", "known_error": "In our tests against HSE06 with spin–orbit coupling, r²SCAN's mean masses were 8% off for the electrons of 12 semiconductors and 13% off for the holes of nine, which were mostly too light."}, "notes": ["A carrier's mass is the harmonic mean over directions.", "The distance to the next band is the least at one k-point, among the states within 0.1 eV of the edge.", "Coordinates of k are in the reciprocal axes of the conventional cell."], "structure": {"cell": {"a": 7.423, "b": 7.205, "c": 11.153, "beta": 99.62}, "sites": [["Sr", "2e", 0.0025, 0.25, 0.0119], ["Sr", "2e", 0.4143, 0.25, 0.6546], ["Sr", "2e", 0.9087, 0.25, 0.6413], ["Si", "2e", 0.3217, 0.25, 0.3054], ["Si", "2e", 0.8312, 0.25, 0.3061], ["Si", "4f", 0.4765, 0.5773, 0.9067], ["P", "2e", 0.1083, 0.25, 0.428], ["P", "2e", 0.6049, 0.25, 0.4237], ["P", "4f", 0.1957, 0.0011, 0.8151], ["P", "4f", 0.2879, 0.5009, 0.1842]], "relaxed_in": "r²SCAN", "starting_structure": "a guess, made by putting other elements into another crystal's structure, and relaxing or resizing it with learned potentials"}, "values": {"electron_mass_mₑ": 0.45, "electron_masses_by_direction_mₑ": {"along a": 0.17, "along b": 1.6, "normal to the ab plane": 4.8}, "electron_density_of_states_mass_mₑ": 1.2, "effective_density_of_conduction_states_at_300_K_per_cm3": 3.2e+19, "conduction_bottom_at": "zone-boundary point k = (0, 0, 0.5)", "distance_to_the_next_conduction_band_eV": 0.21, "hole_mass_mₑ": 0.8, "hole_masses_by_direction_mₑ": {"along b": 0.47, "at 6° from [10−1]": 0.93, "at 17° from [101]": 1.8}, "hole_density_of_states_mass_mₑ": 1.1, "effective_density_of_valence_states_at_300_K_per_cm3": 2.8e+19, "valence_top_at": "zone-boundary point k = (0, 0, 0.5)", "distance_to_the_next_valence_band_eV": 0.13}, "ground_state": {"method": "r²SCAN", "program": "dft", "energy_above_hull_meV_per_atom": 3, "magnetic_order": "none"}, "notes_on_the_results": {"notes": ["The remaining notes are on the crystal's structure and ground state.", "At its size, the gap in r²SCAN is typically 20 to 40% too narrow, by our tests, and can be under half the real one."]}, "run_times": {"this_property": ["r²SCAN single point with band energies, 7 runs (26 atoms, 48 k-points): from 10 s (bands at 1 k-point) to 61 s (bands at 320 k-points) on 16 vCPUs (AMD EPYC), summing to 4.1 min.", "BoltzTraP2, band interpolation and Boltzmann transport (26 atoms, 5 bands, 691 irreducible k-points): 12 s on 4 vCPUs (Intel Xeon).", "Together these used 67 vCPU-minutes."]}}